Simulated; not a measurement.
{"formula": "FeNi9Al2", "space_group": "P4/mmm", "property": "plasma frequency and Fermi velocity", "method": {"name": "r²SCAN", "program": "The DFT code and BoltzTraP2 26.3.1", "known_error": "In our tests on 28 metals, its plasma frequencies missed the measured ones by 13% in the median and were mostly too high, most of all in the magnets Fe and FeSn, at 1.7 and 2.6 times the measured."}, "notes": ["BoltzTraP2 interpolated the bands from 164 irreducible k-points. The sums over the Fermi surface are at 300 K, without spin–orbit coupling. The plasma frequency is Drude's, unscreened. All electrons are taken to have one mean free path λ, which isn't calculated. Correlations that make electrons heavier are left out.", "These are the figures of the magnetic order that is given, and can change much with that order.", "The remaining notes are on the crystal's structure and ground state.", "r²SCAN can give a metal moments that are too large, or that the real one lacks, and can choose the wrong order."], "structure": {"cell": {"a": 3.526, "c": 10.548}, "sites": [["Fe", "1a", 0, 0, 0], ["Ni", "1c", 0.5, 0.5, 0], ["Ni", "2e", 0, 0.5, 0.5], ["Ni", "2h", 0.5, 0.5, 0.3331], ["Ni", "4i", 0, 0.5, 0.1642], ["Al", "2g", 0, 0, 0.3335]], "relaxed_in": "r²SCAN", "starting_structure": "a guess, made by putting other elements into a known structure and scaling its cell"}, "values": {"plasma_frequency_eV": 4.1, "rms_fermi_velocity_1e5_m_per_s": 4.01, "resistivity_times_mean_free_path_1e-16_ohm_m2": 14.4, "lowest_plasma_frequency_eV": 3.68, "highest_plasma_frequency_eV": 4.29, "resistivity_times_mean_free_path_along_best_axis_1e-16_ohm_m2": 13.3, "resistivity_times_mean_free_path_along_worst_axis_1e-16_ohm_m2": 17.1, "spin_polarisation_of_current_percent": 49}, "ground_state": {"method": "r²SCAN", "program": "dft", "energy_above_hull_meV_per_atom": 0, "magnetic_order": "ferromagnetic"}, "notes_on_the_results": {"notes": ["The plasma frequency is 4.29 eV in the ab plane and 3.68 along c, with a root mean square of 4.10.", "The resistivity times λ is 13.3 × 10⁻¹⁶ Ω m² in the ab plane and 17.1 along c, with a harmonic mean of 14.4.", "The mean plasma frequency is 3.54 eV for the majority spin and 2.06 eV for the minority spin, which add in squares. In these sums the two spins have 0.12 and 0.32 states per eV and atom, with root-mean-square velocities of 6.65 and 2.37 × 10⁵ m/s. With one relaxation time, the current's spin polarisation is 49%, in favour of the majority spin."]}, "run_times": {"this_property": ["r²SCAN single point with band energies, 3 runs (12 atoms, 726 k-points, spin-polarised): from 20 s (bands at 164 k-points) to 92 s (bands at 320 k-points) on 16 vCPUs, summing to 2.6 min.", "BoltzTraP2, band interpolation and Boltzmann transport, 2 runs (12 atoms): 13 s (18 bands, 72 irreducible k-points) and 14 s (20 bands, 164 irreducible k-points) on 4 vCPUs (Intel Xeon).", "Together these used 43 vCPU-minutes."]}}